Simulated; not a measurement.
{"material": "I4/mmm TiAl₃(001) on P-4m2 AlInAs₂(001) [zincblende (100)]", "family": "metals on semiconductors and insulators", "design": {"substrate": "AlInAs2", "film": "TiAl3", "fit": 1}, "method": "One abrupt interface between two stoichiometric slabs in vacuum, at 0 K, with the film strained to the substrate. Indices are on the axes of each space group's standard setting. Each crystal was relaxed beforehand in r²SCAN+rVV10 in VASP. The learned potential PET-MAD ranked its faces and endings, and with D3 chose the arrangement, and but for magnetic metals and some other magnets set the film's thinning and inner displacements and each slab's far face, which DFT holds as they are. r²SCAN+rVV10 in our DFT code (PAW, 480 eV, dipole correction) relaxed up to 6 Å on each side of the interface, and the same atoms of each slab alone, for up to three pairs of endings. The values are those of the pair with the highest work of separation less the cost of its two cuts, which is the potential's less what the bare slabs gain in DFT. Band edges are those of the unstrained bulk crystals in HSE06, plus any spin–orbit shift from r²SCAN in VASP, lined up by the atoms' potentials in each slab's middle, and followed to the interface along any field there.", "check_against_measurements": {"summary": "The barriers were compared with published measurements on 249 pairs, whatever face was measured and with a pair's two barriers related by its measured gap, and were 0.45 eV off for electrons and 0.53 for holes (root mean square), with the largest misses on wide gaps. Their differences between two substrates under one metal beat predicting none, though for electrons only narrowly without the gaps of over 5 eV, but those between two metals on one substrate didn't: they were 0.44 eV off against 0.38, though 70% of those measured at 0.2 eV or more had the right sign. The works were compared with those of 62 pairs, mostly from liquid drops on ceramics or glass and then raised by 28% (the median by which the solid metals' calculated surface energies exceed their liquids' measured surface tensions), and were 0.76 J/m² too high on average, most of all on nitrides, SiC and diamond, and their differences were worse than predicting none (1.04 against 0.54 J/m²). The dipole is unchecked. Where two metals' barriers were calculated to differ by 0.65 eV or more, the measured difference was typically a third of that, so a ranking of metals is the calculation's, and may not hold in real contacts. The 25 electron barriers that were calculated at 0.6 eV or less, with 1.5 eV or more for holes, were 0.5 eV too low on average. About a fifth of the library was added after this comparison: most of its magnets, ordered alloys and semimetals, every crystal of over 24 atoms, and those with Pr, Nd or a noble gas. Eleven electron barriers with those metals, seven of them Cr's, were then 0.77 eV off, or 0.43 without Cr on BN, which was 2.2 eV too low. Three more were stopped unfinished.", "properties": {"electron barrier": {"bar": "missed, with an error in a change of substrate of 0.63 eV, against a bar of 0.40 and 1.31 for predicting no change", "least_change_taken_as_resolved": "0.65 eV"}, "hole barrier": {"bar": "missed, with an error in a change of substrate of 0.80 eV, against a bar of 0.40 and 1.71 for predicting no change", "least_change_taken_as_resolved": "0.8 eV"}}, "failed": {"a barrier's change between two metals on one substrate": "an error of 0.44 eV, against a bar of 0.40 and 0.38 for predicting no change", "work of separation": "an error in a change of 1.04 J/m², against a bar of 0.45 and 0.54 for predicting no change"}}, "warnings": ["Under this face, AlInAs₂'s ordered cell has planes with unlike shares of In and Al, where a random alloy's are alike. So its bare levels and the values belong to this ordering and ending, and needn't be the alloy's.", "AlInAs₂ is a small ordered cell, which stands for a crystal whose mixed atoms are usually disordered. Its gap and band edges may differ from a random one's by a few tenths of an eV.", "Nothing tests how far the two crystals would react in time, or whether this interface could be grown. Other faces, endings or oxygen contents can give very different values."], "caution": "Some of these results are doubtful; see the notes after them.", "substrate": {"formula": "AlInAs2", "space_group": "P-4m2", "lattice_lengths_A": [4.14, 4.14, 5.898], "face": "(001)", "cells_in_the_ending": 2, "outer_planes_before_relaxing": "In, As₂ at 1.6 Å, Al₂ at 2.9 Å", "on_the_relaxed_bare_face": "each element's outermost atom lies at a depth of 0.0 Å for In, 0.3 Å for As and 1.7 Å for Al", "hse06_gap_eV": 1.4, "r2scan_rvv10_gap_without_spin_orbit_coupling_eV": 1.22, "spin_orbit_coupling_included": true, "bare_ionisation_energy_eV": 4.91, "bare_electron_affinity_eV": 3.51}, "film": {"formula": "TiAl3", "space_group": "I4/mmm", "lattice_lengths_A": [3.816, 3.816, 8.548], "face": "(001)", "cells_in_the_ending": 1, "outer_planes_before_relaxing": "TiAl, Al₂ at 2.1 Å", "on_the_relaxed_bare_face": "each element's outermost atom lies at a depth of 0.0 Å for Al and 0.2 Å for Ti", "note": "The lattice lengths are the unstrained crystal's, and the bare levels the strained film's.", "bare_work_function_eV": 4.48}, "fit": "5 cells of TiAl₃(001) on 4 of AlInAs₂(001), with [2-10] along [010], in 68.6 Å² and 124 atoms; the film is strained by −3.0% and −3.0% in the plane and +1.1% along its normal", "values": {"electron_barrier_eV": 0.62, "hole_barrier_eV": 0.78, "work_of_separation_J_per_m2": 1.76, "shortest_distance_across_A": 2.53, "interface_dipole_eV": 0.35}, "standard_errors": {}, "definitions": {"electron_barrier_eV": "The substrate's conduction edge less the Fermi level.", "hole_barrier_eV": "The Fermi level less the substrate's valence edge.", "work_of_separation_J_per_m2": "The energy to part the interface into two relaxed slabs, with the film still strained.", "shortest_distance_across_A": "The shortest distance between an atom of the substrate and one of the film.", "interface_dipole_eV": "How far joining raises the film's levels against the substrate's, from where a common vacuum level puts them."}, "search": ["the learned potential PET-MAD, with D3's dispersion, relaxed 32 placings of 2 pairs of endings, and has a work of separation of 1.78 J/m² for this one", "AlInAs₂(001) is made neutral by a partly filled outer plane, and ends, before relaxing and in 2 cells of its face, in In, As₂ at 1.6 Å, Al₂ at 2.9 Å", "TiAl₃ ends, before relaxing and in one cell of its face, in TiAl, Al₂ at 2.1 Å", "AlInAs₂'s indices are on its ordered cell's axes, and its (001) is the (100) face of its parent zincblende"], "other_endings": ["in the same DFT with TiAl₃ ending in Al₂, TiAl at 2.1 Å, which ranks 0.73 J/m² behind: electron barrier 0.60 eV, hole barrier 0.80 eV, dipole +0.05 eV and work of separation 1.07 J/m², with a bare work function of 4.16 eV for TiAl₃ and Al–In nearest across (its joined cell's furthest atom, of In, moved 1.04 Å)"], "bonding": "shortest distance across 2.53 Å (Ti–As, the film's atom first); contacts within 1.17 times their covalent radii and 0.7 Å of both atoms' shortest: Ti–As 10.2 per nm² at 2.53–2.97 Å, Al–As 4.4 per nm² at 2.63–2.81 Å, Al–In 2.9 per nm² at 2.76–2.78 Å, Ti–In 5.8 per nm² at 2.85–2.98 Å", "structure": {"cell_A": [[0.0, 8.28, 0.0], [-8.28, 0.0, 0.0], [0.0, 0.0, 48.0]], "symbols": "In As As Al Al As As In In As As Al Al As As In In As As Al Al As As In In As As Al Al As As In In As As Al Al As As In In As As Al Al As As In In As As Al Al As As In In As As Al Al As As In Al Al Ti Al Al Al Ti Al Al Al Ti Al Al Al Ti Al Al Al Ti Al Al Al Ti Al Al Al Ti Al Al Al Ti Al Al Al Ti Al Al Al Ti Al Al Al Ti Al Al Al Ti Al Al Al Ti Al Al Al Ti Al Al Al Ti Al", "substrate_atoms": 64, "positions_from_the_learned_potential_A": [[-0.0, 0.01, 7.08], [-8.28, 5.82, 7.28], [-0.0, 2.47, 7.28], [-6.21, 2.07, 8.71], [-6.21, 6.21, 8.71], [-6.19, 4.14, 10.08], [-2.09, 4.14, 10.08], [0.0, 0.0, 11.68], [0.0, 4.14, 11.68], [0.0, 6.21, 13.28], [0.0, 2.07, 13.28], [-6.21, 2.07, 14.63], [-6.21, 6.21, 14.63], [-6.21, 4.14, 15.98], [-2.07, 4.14, 15.98], [0.0, 0.0, 17.58], [0.0, 4.14, 17.58], [0.0, 6.21, 19.18], [0.0, 2.07, 19.18], [-6.21, 2.07, 20.53], [-6.21, 6.21, 20.53], [-6.21, 4.14, 21.87], [-2.07, 4.14, 21.87], [0.0, 0.0, 23.48], [0.0, 4.14, 23.48], [-8.27, 6.24, 25.2], [-0.01, 2.09, 25.11], [-6.14, 2.08, 26.4], [-6.13, 6.31, 26.5], [-5.56, 4.19, 27.7], [-2.46, 4.08, 27.89], [-8.1, 3.83, 28.02], [-4.14, 4.15, 7.08], [-4.14, 1.68, 7.28], [-4.14, 6.61, 7.28], [-2.07, 6.21, 8.71], [-2.07, 2.07, 8.71], [-2.05, 8.28, 10.08], [-6.23, 8.28, 10.08], [-4.14, 4.14, 11.68], [-4.14, 0.0, 11.68], [-4.14, 2.07, 13.28], [-4.14, 6.21, 13.28], [-2.07, 6.21, 14.63], [-2.07, 2.07, 14.63], [-2.07, 0.0, 15.98], [-6.21, 0.0, 15.98], [-4.14, 4.14, 17.58], [-4.14, 0.0, 17.58], [-4.14, 2.07, 19.18], [-4.14, 6.21, 19.18], [-2.07, 6.21, 20.53], [-2.07, 2.07, 20.53], [-2.07, 0.0, 21.87], [-6.21, 0.0, 21.87], [-4.14, 4.14, 23.48], [-4.14, 0.0, 23.48], [-4.1, 2.03, 25.04], [-4.15, 6.21, 25.03], [-2.14, 6.1, 26.45], [-2.11, 1.96, 26.53], [-0.58, 0.96, 28.4], [-6.06, 0.13, 28.0], [-3.24, 8.0, 27.97], [-2.09, 4.33, 40.92], [-2.92, 1.85, 40.92], [-1.26, 2.67, 38.83], [-3.75, 3.5, 38.78], [-2.92, 1.84, 36.66], [-2.09, 4.33, 36.66], [-3.74, 3.5, 34.5], [-1.26, 2.68, 34.53], [-2.1, 4.33, 32.35], [-2.93, 1.84, 32.37], [-6.24, 4.32, 30.22], [-3.8, 3.45, 30.25], [-7.06, 5.99, 40.92], [-7.89, 3.5, 40.92], [-6.23, 4.33, 38.83], [-0.43, 5.16, 38.78], [-7.89, 3.5, 36.66], [-7.06, 5.98, 36.66], [-0.43, 5.16, 34.51], [-6.23, 4.33, 34.54], [-7.04, 6.0, 32.39], [-7.88, 3.52, 32.4], [-2.88, 5.94, 30.13], [-0.39, 5.25, 30.4], [-0.44, 1.02, 40.92], [-1.26, 6.81, 40.92], [-7.88, 7.64, 38.83], [-2.09, 0.19, 38.78], [-1.26, 6.81, 36.66], [-0.43, 1.02, 36.66], [-2.09, 0.19, 34.51], [-7.88, 7.64, 34.53], [-0.43, 1.03, 32.39], [-1.26, 6.83, 32.39], [-4.63, 0.95, 30.19], [-2.09, 0.19, 30.41], [-5.4, 2.68, 40.92], [-6.23, 0.19, 40.92], [-4.57, 1.02, 38.83], [-7.06, 1.85, 38.78], [-6.23, 0.19, 36.66], [-5.4, 2.67, 36.66], [-7.06, 1.85, 34.51], [-4.58, 1.01, 34.53], [-5.4, 2.67, 32.39], [-6.22, 0.19, 32.36], [-1.27, 2.73, 30.2], [-7.06, 1.9, 30.39], [-3.75, 7.64, 40.92], [-4.58, 5.16, 40.92], [-2.92, 5.98, 38.83], [-5.4, 6.81, 38.78], [-4.57, 5.16, 36.66], [-3.75, 7.64, 36.66], [-5.4, 6.81, 34.51], [-2.92, 5.98, 34.52], [-3.76, 7.62, 32.38], [-4.57, 5.13, 32.36], [-7.82, 7.71, 30.15], [-5.36, 6.74, 30.29]], "relaxed_positions_A": [[-0.0, 0.01, 7.08], [-8.28, 5.82, 7.28], [-0.0, 2.47, 7.28], [-6.21, 2.07, 8.71], [-6.21, 6.21, 8.71], [-6.19, 4.14, 10.08], [-2.09, 4.14, 10.08], [0.0, 0.0, 11.68], [0.0, 4.14, 11.68], [0.0, 6.21, 13.28], [0.0, 2.07, 13.28], [-6.21, 2.07, 14.63], [-6.21, 6.21, 14.63], [-6.21, 4.14, 15.98], [-2.07, 4.14, 15.98], [0.0, 0.0, 17.58], [0.0, 4.14, 17.58], [0.0, 6.21, 19.18], [0.0, 2.07, 19.18], [-6.21, 2.07, 20.53], [-6.21, 6.21, 20.53], [-6.21, 4.14, 21.87], [-2.07, 4.14, 21.87], [0.0, 0.0, 23.48], [0.0, 4.14, 23.48], [-8.26, 6.24, 25.18], [-0.07, 2.08, 25.1], [-6.2, 2.12, 26.4], [-6.1, 6.32, 26.48], [-5.58, 4.22, 27.69], [-2.46, 4.04, 27.9], [-8.11, 3.96, 28.1], [-4.14, 4.15, 7.08], [-4.14, 1.68, 7.28], [-4.14, 6.61, 7.28], [-2.07, 6.21, 8.71], [-2.07, 2.07, 8.71], [-2.05, 8.28, 10.08], [-6.23, 8.28, 10.08], [-4.14, 4.14, 11.68], [-4.14, 0.0, 11.68], [-4.14, 2.07, 13.28], [-4.14, 6.21, 13.28], [-2.07, 6.21, 14.63], [-2.07, 2.07, 14.63], [-2.07, 0.0, 15.98], [-6.21, 0.0, 15.98], [-4.14, 4.14, 17.58], [-4.14, 0.0, 17.58], [-4.14, 2.07, 19.18], [-4.14, 6.21, 19.18], [-2.07, 6.21, 20.53], [-2.07, 2.07, 20.53], [-2.07, 0.0, 21.87], [-6.21, 0.0, 21.87], [-4.14, 4.14, 23.48], [-4.14, 0.0, 23.48], [-4.15, 2.05, 25.04], [-4.11, 6.21, 25.01], [-2.12, 6.1, 26.49], [-2.16, 1.9, 26.55], [-0.55, 0.97, 28.45], [-6.05, 0.14, 28.03], [-3.22, 7.99, 27.98], [-2.07, 4.33, 40.97], [-2.89, 1.84, 40.97], [-1.24, 2.67, 38.88], [-3.72, 3.5, 38.84], [-2.89, 1.84, 36.71], [-2.06, 4.32, 36.71], [-3.71, 3.5, 34.55], [-1.23, 2.67, 34.57], [-2.07, 4.33, 32.38], [-2.89, 1.83, 32.41], [-6.23, 4.33, 30.27], [-3.77, 3.48, 30.31], [-7.03, 5.98, 40.97], [-7.86, 3.5, 40.97], [-6.2, 4.33, 38.88], [-0.41, 5.15, 38.84], [-7.86, 3.5, 36.71], [-7.03, 5.98, 36.71], [-0.42, 5.16, 34.56], [-6.2, 4.33, 34.59], [-7.01, 6.01, 32.45], [-7.86, 3.51, 32.46], [-2.85, 5.96, 30.13], [-0.37, 5.24, 30.49], [-0.41, 1.02, 40.97], [-1.24, 6.81, 40.97], [-7.86, 7.64, 38.88], [-2.06, 0.19, 38.84], [-1.24, 6.81, 36.71], [-0.41, 1.01, 36.71], [-2.06, 0.18, 34.55], [-7.86, 7.64, 34.57], [-0.4, 1.02, 32.44], [-1.24, 6.83, 32.45], [-4.57, 0.95, 30.17], [-2.06, 0.2, 30.45], [-5.38, 2.67, 40.97], [-6.21, 0.19, 40.97], [-4.55, 1.01, 38.88], [-7.03, 1.84, 38.84], [-6.2, 0.18, 36.71], [-5.38, 2.67, 36.71], [-7.03, 1.84, 34.57], [-4.55, 1.01, 34.56], [-5.37, 2.66, 32.44], [-6.2, 0.19, 32.4], [-1.22, 2.71, 30.24], [-7.01, 1.89, 30.38], [-3.72, 7.64, 40.97], [-4.55, 5.16, 40.97], [-2.89, 5.98, 38.88], [-5.38, 6.81, 38.84], [-4.55, 5.15, 36.71], [-3.72, 7.64, 36.71], [-5.38, 6.82, 34.56], [-2.9, 5.98, 34.57], [-3.72, 7.62, 32.41], [-4.55, 5.14, 32.41], [-7.82, 7.69, 30.17], [-5.35, 6.74, 30.3]], "largest_force_eV_per_A": 0.038}, "notes_on_the_results": {"known_limit": "Against measurements of liquid metals on crystals with a gap, this method's works of separation did worse than predicting no change. They are those of ideal, clean faces, and can be many times the measured ones, above all on diamond, SiC and nitrides. ", "warnings": ["AlInAs₂'s bare levels, and so the dipole, are those of its partly filled plane, and may be far from a real surface's. So may the line-up, where the crystals hardly bond.", "The joined cell has rearranged, moving an atom of As in AlInAs₂ by 1.9 Å, and another search could end elsewhere."]}, "run_times": ["structure search with the learned potential PET-MAD and D3 (124 atoms): 202 s on 16 vCPUs (AMD EPYC).", "r²SCAN+rVV10 potentials and edges of a bulk crystal in our DFT code (4 atoms): 4 s on 16 vCPUs (AMD EPYC).", "HSE06 band edges of a bulk crystal in our DFT code (4 atoms): 7 s on 16 vCPUs (AMD EPYC).", "r²SCAN+rVV10 relaxation of a slab in our DFT code, 5 runs (60 to 124 atoms): 21 to 264 s each on 16 vCPUs (AMD EPYC).", "r²SCAN+rVV10 single point of a slab in our DFT code, 5 runs (60 to 124 atoms): 23 to 252 s each on 16 vCPUs (AMD EPYC)."]}